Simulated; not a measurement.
{"material": "P6₃/mmc Zr₂N₂S(0001) on Pnma BaCO₃(001)", "family": "junctions of semiconductors and insulators", "design": {"substrate": "BaCO3", "film": "Zr2N2S", "fit": 1}, "method": "One abrupt interface between two stoichiometric slabs in vacuum, at 0 K, with the film strained to the substrate. Indices are on the axes of each space group's standard setting. Each crystal was relaxed beforehand in r²SCAN+rVV10 in VASP. The learned potential PET-MAD ranked its faces and endings, and with D3 chose the arrangement, and but for magnetic metals and some other magnets set the film's thinning and inner displacements and each slab's far face, which DFT holds as they are. r²SCAN+rVV10 in our DFT code (PAW, 480 eV, dipole correction) relaxed up to 6 Å on each side of the interface, and the same atoms of each slab alone, for up to three pairs of endings. The values are those of the pair with the highest work of separation less the cost of its two cuts, which is the potential's less what the bare slabs gain in DFT. Band edges are those of the unstrained bulk crystals in HSE06, plus any spin–orbit shift from r²SCAN in VASP, lined up by the atoms' potentials in each slab's middle, and followed to the interface along any field there.", "check_against_measurements": {"summary": "The valence offsets were compared with published measurements on 103 pairs, whatever face was measured, and the conduction offsets on 40, many of them derived from measured gaps. They were 0.91 and 0.93 eV off (root mean square). Half of the valence offsets were within 0.38 eV, but 19 missed by over 1 eV, and the worst by 3.9 eV. Sorted afterwards, those with a face that is said to be made neutral by a partly filled plane, or with a warning of a field, did no better than predicting no change, and those with a gap of over 6 eV were about 1.2 eV off. The work and the dipole are unchecked. About a fifth of the library was added after this comparison: most of its magnets, ordered alloys and semimetals, every crystal of over 24 atoms, and those with Pr, Nd or a noble gas.", "properties": {"valence offset": {"bar": "missed, with a mean error in a change of 0.92 eV, against a bar of 0.35 and 1.76 for predicting no change", "least_change_taken_as_resolved": "0.95 eV"}, "conduction offset": {"bar": "missed, with a mean error in a change of 0.70 eV, against a bar of 0.35 and 1.42 for predicting no change", "least_change_taken_as_resolved": "0.95 eV"}}}, "warnings": ["Nothing tests how far the two crystals would react in time, or whether this interface could be grown. Other faces, endings or oxygen contents can give very different values."], "caution": "Some of these results are doubtful; see the notes after them.", "substrate": {"formula": "BaCO3", "space_group": "Pnma", "lattice_lengths_A": [6.271, 5.323, 8.919], "face": "(001)", "cells_in_the_ending": 1, "outer_planes_before_relaxing": "BaO, O₂ at 0.9 Å, C₂ at 1.5 Å, O₂ at 2.1 Å", "on_the_relaxed_bare_face": "each element's outermost atom lies at a depth of 0.0 Å for O, 0.1 Å for Ba and 1.3 Å for C", "hse06_gap_eV": 6.26, "r2scan_rvv10_gap_without_spin_orbit_coupling_eV": 4.91, "spin_orbit_coupling_included": true, "bare_ionisation_energy_eV": 5.48, "bare_electron_affinity_eV": -0.79}, "film": {"formula": "Zr2N2S", "space_group": "P6_3/mmc", "lattice_lengths_A": [3.612, 3.612, 12.842], "face": "(0001)", "cells_in_the_ending": 1, "outer_planes_before_relaxing": "N, Zr at 0.4 Å, S at 2.3 Å", "on_the_relaxed_bare_face": "each element's outermost atom lies at a depth of 0.0 Å for N, 0.5 Å for Zr and 2.4 Å for S", "note": "The lattice lengths are the unstrained crystal's, and the bare levels the strained film's.", "hse06_gap_eV": 1.43, "r2scan_rvv10_gap_without_spin_orbit_coupling_eV": 0.88, "spin_orbit_coupling_included": true, "bare_ionisation_energy_eV": 5.74, "bare_electron_affinity_eV": 4.31}, "fit": "6 cells of Zr₂N₂S(0001) on 2 of BaCO₃(001), with [1-100] along [100], in 66.8 Å² and 220 atoms; the film is strained by +0.2% and −1.8% in the plane and +0.6% along its normal", "values": {"valence_offset_eV": 1.86, "conduction_offset_eV": -2.97, "work_of_separation_J_per_m2": 0.45, "shortest_distance_across_A": 2.05, "interface_dipole_eV": 2.12, "alignment": "straddling (type I), with the lower conduction edge in Zr₂N₂S and the higher valence edge in Zr₂N₂S"}, "standard_errors": {}, "definitions": {"valence_offset_eV": "The film's valence edge less the substrate's.", "conduction_offset_eV": "The film's conduction edge less the substrate's.", "work_of_separation_J_per_m2": "The energy to part the interface into two relaxed slabs, with the film still strained.", "shortest_distance_across_A": "The shortest distance between an atom of the substrate and one of the film.", "interface_dipole_eV": "How far joining raises the film's levels against the substrate's, from where a common vacuum level puts them."}, "search": ["the learned potential PET-MAD, with D3's dispersion, relaxed 32 placings, and has a work of separation of 0.51 J/m² for this one", "BaCO₃ ends, before relaxing and in one cell of its face, in BaO, O₂ at 0.9 Å, C₂ at 1.5 Å, O₂ at 2.1 Å", "Zr₂N₂S ends, before relaxing and in one cell of its face, in N, Zr at 0.4 Å, S at 2.3 Å"], "other_endings": [], "bonding": "shortest distance across 2.05 Å (Zr–O, the film's atom first); contacts within 1.17 times their covalent radii and 0.7 Å of both atoms' shortest: Zr–O 1.5 per nm² at 2.05 Å, N–Ba 4.5 per nm² at 2.86–3.33 Å, Zr–Ba 1.5 per nm² at 3.70 Å", "structure": {"cell_A": [[0.0, 6.271, 0.0], [-10.646, 0.0, 0.0], [0.0, 0.0, 61.44]], "symbols": "Ba O O O C C O O O Ba Ba O O O C C O O O Ba Ba O O O C C O O O Ba Ba O O O C C O O O Ba Ba O O O C C O O O Ba Ba O O O C C O O O Ba Ba O O O C C O O O Ba Ba O O O C C O O O Ba Ba O O O C C O O O Ba Ba O O O C C O O O Ba N Zr S Zr N N Zr S Zr N N Zr S Zr N N Zr S Zr N N Zr S Zr N N Zr S Zr N N Zr S Zr N N Zr S Zr N N Zr S Zr N N Zr S Zr N N Zr S Zr N N Zr S Zr N N Zr S Zr N N Zr S Zr N N Zr S Zr N N Zr S Zr N N Zr S Zr N N Zr S Zr N N Zr S Zr N N Zr S Zr N N Zr S Zr N N Zr S Zr N N Zr S Zr N N Zr S Zr N", "substrate_atoms": 100, "positions_from_the_learned_potential_A": [[-3.99, 1.69, 7.02], [-1.33, 0.77, 6.92], [-0.21, 3.61, 7.79], [-2.46, 3.62, 7.79], [-1.33, 0.59, 8.18], [-1.33, 3.67, 8.41], [-0.22, 0.53, 8.84], [-2.44, 0.54, 8.85], [-1.33, 3.78, 9.7], [-3.99, 4.75, 9.82], [-1.33, 1.55, 11.29], [-3.99, 2.55, 11.44], [-5.11, 5.74, 12.19], [-2.87, 5.74, 12.19], [-3.99, 2.61, 12.73], [-3.99, 5.74, 12.83], [-5.11, 2.61, 13.38], [-2.87, 2.61, 13.38], [-3.99, 5.69, 14.13], [-1.33, 4.68, 14.26], [-3.99, 1.59, 15.76], [-1.33, 0.58, 15.89], [-0.21, 3.66, 16.65], [-2.45, 3.66, 16.65], [-1.33, 0.53, 17.19], [-1.33, 3.66, 17.29], [-0.21, 0.53, 17.84], [-2.45, 0.53, 17.84], [-1.33, 3.71, 18.59], [-3.99, 4.73, 18.72], [-1.33, 1.54, 20.22], [-3.99, 2.56, 20.35], [-5.11, 5.74, 21.1], [-2.87, 5.74, 21.1], [-3.99, 2.61, 21.65], [-3.99, 5.74, 21.75], [-5.11, 2.61, 22.29], [-2.87, 2.61, 22.29], [-4.0, 5.67, 23.04], [-1.34, 4.7, 23.16], [-3.99, 1.56, 24.7], [-1.35, 0.67, 24.75], [-0.19, 3.7, 25.46], [-2.43, 3.66, 25.52], [-1.32, 0.59, 26.04], [-1.29, 3.69, 26.15], [-0.19, 0.59, 26.64], [-2.43, 0.52, 26.7], [-1.25, 3.8, 27.42], [-3.73, 4.8, 27.64], [-9.31, 1.69, 7.02], [-6.66, 0.77, 6.92], [-5.53, 3.61, 7.79], [-7.78, 3.62, 7.79], [-6.65, 0.59, 8.18], [-6.66, 3.67, 8.41], [-5.54, 0.53, 8.84], [-7.77, 0.54, 8.85], [-6.66, 3.78, 9.7], [-9.32, 4.75, 9.82], [-6.65, 1.55, 11.29], [-9.32, 2.55, 11.44], [-10.44, 5.74, 12.19], [-8.19, 5.74, 12.19], [-9.31, 2.61, 12.73], [-9.31, 5.74, 12.83], [-10.44, 2.61, 13.38], [-8.19, 2.61, 13.38], [-9.31, 5.69, 14.13], [-6.65, 4.68, 14.26], [-9.31, 1.59, 15.76], [-6.65, 0.58, 15.89], [-5.53, 3.66, 16.65], [-7.77, 3.66, 16.65], [-6.65, 0.53, 17.19], [-6.65, 3.66, 17.29], [-5.53, 0.53, 17.84], [-7.77, 0.53, 17.84], [-6.65, 3.71, 18.59], [-9.31, 4.73, 18.72], [-6.65, 1.54, 20.22], [-9.31, 2.56, 20.35], [-10.44, 5.74, 21.1], [-8.19, 5.74, 21.1], [-9.31, 2.61, 21.65], [-9.31, 5.74, 21.75], [-10.44, 2.61, 22.29], [-8.19, 2.61, 22.29], [-9.31, 5.68, 23.04], [-6.65, 4.68, 23.19], [-9.3, 1.62, 24.66], [-6.67, 0.69, 24.61], [-5.5, 3.02, 26.58], [-7.56, 3.53, 25.86], [-6.63, 0.28, 25.85], [-6.71, 3.28, 26.77], [-5.53, 6.1, 26.31], [-7.7, 0.34, 26.55], [-7.18, 3.32, 28.04], [-9.42, 4.89, 27.43], [-1.82, 0.05, 54.52], [-0.05, 1.1, 53.97], [-0.05, 5.27, 52.09], [-0.05, 1.09, 50.19], [-1.83, 0.03, 49.75], [-0.05, 1.11, 48.0], [-1.82, 0.05, 47.55], [-0.05, 5.28, 45.64], [-1.83, 0.05, 43.74], [-0.05, 1.11, 43.28], [-1.83, 0.03, 41.54], [-0.05, 1.09, 41.08], [-0.05, 5.27, 39.18], [-0.05, 1.09, 37.28], [-1.83, 0.03, 36.82], [-0.06, 1.1, 35.1], [-1.83, 0.04, 34.66], [-0.05, 5.27, 32.73], [-1.81, 0.06, 30.9], [-0.02, 1.11, 30.33], [-5.37, 0.05, 54.52], [-3.6, 1.1, 53.97], [-3.6, 5.27, 52.09], [-3.6, 1.09, 50.19], [-5.37, 0.03, 49.75], [-3.6, 1.11, 48.0], [-5.37, 0.05, 47.55], [-3.6, 5.28, 45.64], [-5.37, 0.05, 43.74], [-3.6, 1.11, 43.28], [-5.37, 0.03, 41.54], [-3.6, 1.09, 41.08], [-3.6, 5.27, 39.18], [-3.6, 1.09, 37.28], [-5.37, 0.03, 36.82], [-3.59, 1.1, 35.1], [-5.38, 0.06, 34.63], [-3.6, 5.28, 32.75], [-5.38, 0.07, 30.93], [-3.61, 1.09, 30.31], [-3.6, 3.19, 54.52], [-1.82, 4.24, 53.97], [-1.83, 2.13, 52.09], [-1.83, 4.23, 50.19], [-3.6, 3.17, 49.75], [-1.83, 4.24, 48.0], [-3.6, 3.18, 47.55], [-1.82, 2.15, 45.64], [-3.6, 3.18, 43.74], [-1.83, 4.24, 43.28], [-3.6, 3.17, 41.54], [-1.83, 4.23, 41.08], [-1.82, 2.13, 39.18], [-1.83, 4.23, 37.28], [-3.6, 3.17, 36.82], [-1.82, 4.23, 35.09], [-3.61, 3.17, 34.65], [-1.82, 2.13, 32.74], [-3.6, 3.16, 30.97], [-1.87, 4.25, 30.34], [-8.92, 0.05, 54.52], [-7.15, 1.1, 53.97], [-7.15, 5.27, 52.09], [-7.15, 1.09, 50.19], [-8.92, 0.03, 49.75], [-7.15, 1.11, 48.0], [-8.92, 0.05, 47.55], [-7.15, 5.28, 45.64], [-8.92, 0.05, 43.74], [-7.15, 1.11, 43.28], [-8.92, 0.03, 41.54], [-7.15, 1.09, 41.08], [-7.15, 5.27, 39.18], [-7.15, 1.09, 37.28], [-8.92, 0.03, 36.82], [-7.15, 1.12, 35.09], [-8.91, 0.06, 34.63], [-7.14, 5.3, 32.74], [-8.9, 0.09, 30.95], [-7.14, 1.06, 30.25], [-7.15, 3.19, 54.52], [-5.37, 4.24, 53.97], [-5.37, 2.13, 52.09], [-5.38, 4.23, 50.19], [-7.15, 3.17, 49.75], [-5.37, 4.24, 48.0], [-7.15, 3.18, 47.55], [-5.37, 2.15, 45.64], [-7.15, 3.18, 43.74], [-5.37, 4.24, 43.28], [-7.15, 3.17, 41.54], [-5.37, 4.23, 41.08], [-5.37, 2.13, 39.18], [-5.37, 4.23, 37.28], [-7.15, 3.17, 36.82], [-5.38, 4.25, 35.08], [-7.15, 3.19, 34.6], [-5.37, 2.15, 32.74], [-7.11, 3.19, 30.08], [-5.26, 4.28, 30.2], [-0.05, 3.19, 54.52], [-8.92, 4.24, 53.97], [-8.92, 2.13, 52.09], [-8.92, 4.23, 50.19], [-0.05, 3.17, 49.75], [-8.92, 4.24, 48.0], [-0.05, 3.18, 47.55], [-8.92, 2.15, 45.64], [-0.05, 3.18, 43.74], [-8.92, 4.24, 43.28], [-0.05, 3.17, 41.54], [-8.92, 4.23, 41.08], [-8.92, 2.13, 39.18], [-8.92, 4.23, 37.28], [-0.05, 3.17, 36.82], [-8.92, 4.25, 35.08], [-0.04, 3.17, 34.64], [-8.94, 2.16, 32.74], [-0.05, 3.19, 30.89], [-8.98, 4.29, 30.2]], "relaxed_positions_A": [[-3.99, 1.69, 7.02], [-1.33, 0.77, 6.92], [-0.21, 3.61, 7.79], [-2.46, 3.62, 7.79], [-1.33, 0.59, 8.18], [-1.33, 3.67, 8.41], [-0.22, 0.53, 8.84], [-2.44, 0.54, 8.85], [-1.33, 3.78, 9.7], [-3.99, 4.75, 9.82], [-1.33, 1.55, 11.29], [-3.99, 2.55, 11.44], [-5.11, 5.74, 12.19], [-2.87, 5.74, 12.19], [-3.99, 2.61, 12.73], [-3.99, 5.74, 12.83], [-5.11, 2.61, 13.38], [-2.87, 2.61, 13.38], [-3.99, 5.69, 14.13], [-1.33, 4.68, 14.26], [-3.99, 1.59, 15.76], [-1.33, 0.58, 15.89], [-0.21, 3.66, 16.65], [-2.45, 3.66, 16.65], [-1.33, 0.53, 17.19], [-1.33, 3.66, 17.29], [-0.21, 0.53, 17.84], [-2.45, 0.53, 17.84], [-1.33, 3.71, 18.59], [-3.99, 4.73, 18.72], [-1.33, 1.54, 20.22], [-3.99, 2.56, 20.35], [-5.11, 5.74, 21.1], [-2.87, 5.74, 21.1], [-3.99, 2.61, 21.65], [-3.99, 5.74, 21.75], [-5.11, 2.61, 22.29], [-2.87, 2.61, 22.29], [-4.0, 5.67, 23.04], [-1.34, 4.7, 23.16], [-3.99, 1.57, 24.7], [-1.35, 0.67, 24.72], [-0.19, 3.7, 25.45], [-2.43, 3.67, 25.51], [-1.32, 0.58, 26.02], [-1.3, 3.69, 26.14], [-0.19, 0.58, 26.62], [-2.43, 0.53, 26.67], [-1.26, 3.78, 27.41], [-3.74, 4.8, 27.63], [-9.31, 1.69, 7.02], [-6.66, 0.77, 6.92], [-5.53, 3.61, 7.79], [-7.78, 3.62, 7.79], [-6.65, 0.59, 8.18], [-6.66, 3.67, 8.41], [-5.54, 0.53, 8.84], [-7.77, 0.54, 8.85], [-6.66, 3.78, 9.7], [-9.32, 4.75, 9.82], [-6.65, 1.55, 11.29], [-9.32, 2.55, 11.44], [-10.44, 5.74, 12.19], [-8.19, 5.74, 12.19], [-9.31, 2.61, 12.73], [-9.31, 5.74, 12.83], [-10.44, 2.61, 13.38], [-8.19, 2.61, 13.38], [-9.31, 5.69, 14.13], [-6.65, 4.68, 14.26], [-9.31, 1.59, 15.76], [-6.65, 0.58, 15.89], [-5.53, 3.66, 16.65], [-7.77, 3.66, 16.65], [-6.65, 0.53, 17.19], [-6.65, 3.66, 17.29], [-5.53, 0.53, 17.84], [-7.77, 0.53, 17.84], [-6.65, 3.71, 18.59], [-9.31, 4.73, 18.72], [-6.65, 1.54, 20.22], [-9.31, 2.56, 20.35], [-10.44, 5.74, 21.1], [-8.19, 5.74, 21.1], [-9.31, 2.61, 21.65], [-9.31, 5.74, 21.75], [-10.44, 2.61, 22.29], [-8.19, 2.61, 22.29], [-9.31, 5.68, 23.04], [-6.65, 4.68, 23.19], [-9.3, 1.63, 24.66], [-6.67, 0.71, 24.59], [-5.5, 3.0, 26.61], [-7.56, 3.51, 25.9], [-6.64, 0.28, 25.82], [-6.71, 3.26, 26.82], [-5.54, 6.07, 26.27], [-7.7, 0.34, 26.53], [-7.16, 3.31, 28.08], [-9.41, 4.87, 27.44], [-1.83, 0.05, 54.53], [-0.05, 1.1, 53.98], [-0.05, 5.27, 52.1], [-0.05, 1.09, 50.2], [-1.83, 0.03, 49.76], [-0.05, 1.11, 48.01], [-1.83, 0.05, 47.56], [-0.05, 5.28, 45.65], [-1.83, 0.05, 43.75], [-0.05, 1.11, 43.3], [-1.83, 0.03, 41.55], [-0.05, 1.09, 41.09], [-0.05, 5.26, 39.19], [-0.05, 1.09, 37.29], [-1.83, 0.03, 36.83], [-0.06, 1.1, 35.1], [-1.83, 0.04, 34.66], [-0.06, 5.27, 32.73], [-1.81, 0.06, 30.9], [-0.02, 1.11, 30.34], [-5.37, 0.05, 54.53], [-3.6, 1.1, 53.98], [-3.6, 5.27, 52.1], [-3.6, 1.09, 50.2], [-5.38, 0.03, 49.76], [-3.6, 1.11, 48.01], [-5.38, 0.05, 47.56], [-3.6, 5.28, 45.65], [-5.38, 0.05, 43.75], [-3.6, 1.11, 43.3], [-5.38, 0.03, 41.55], [-3.6, 1.09, 41.09], [-3.6, 5.26, 39.19], [-3.6, 1.09, 37.29], [-5.38, 0.03, 36.83], [-3.6, 1.1, 35.1], [-5.38, 0.05, 34.64], [-3.6, 5.29, 32.75], [-5.38, 0.07, 30.91], [-3.61, 1.09, 30.32], [-3.6, 3.18, 54.53], [-1.83, 4.24, 53.98], [-1.83, 2.13, 52.1], [-1.83, 4.23, 50.2], [-3.6, 3.17, 49.76], [-1.83, 4.24, 48.01], [-3.6, 3.18, 47.56], [-1.83, 2.15, 45.65], [-3.6, 3.18, 43.75], [-1.83, 4.24, 43.3], [-3.6, 3.17, 41.55], [-1.83, 4.23, 41.09], [-1.83, 2.13, 39.19], [-1.83, 4.23, 37.29], [-3.6, 3.17, 36.83], [-1.83, 4.23, 35.09], [-3.61, 3.18, 34.65], [-1.82, 2.14, 32.74], [-3.6, 3.17, 30.96], [-1.87, 4.26, 30.34], [-8.92, 0.05, 54.53], [-7.15, 1.1, 53.98], [-7.15, 5.27, 52.1], [-7.15, 1.09, 50.2], [-8.92, 0.03, 49.76], [-7.15, 1.11, 48.01], [-8.92, 0.05, 47.56], [-7.15, 5.28, 45.65], [-8.92, 0.05, 43.75], [-7.15, 1.11, 43.3], [-8.92, 0.03, 41.55], [-7.15, 1.09, 41.09], [-7.15, 5.26, 39.19], [-7.15, 1.09, 37.29], [-8.92, 0.03, 36.83], [-7.15, 1.11, 35.09], [-8.92, 0.06, 34.64], [-7.14, 5.28, 32.72], [-8.91, 0.09, 30.94], [-7.15, 1.05, 30.25], [-7.15, 3.18, 54.53], [-5.37, 4.24, 53.98], [-5.38, 2.13, 52.1], [-5.38, 4.23, 50.2], [-7.15, 3.17, 49.76], [-5.38, 4.24, 48.01], [-7.15, 3.18, 47.56], [-5.37, 2.15, 45.65], [-7.15, 3.18, 43.75], [-5.38, 4.24, 43.3], [-7.15, 3.17, 41.55], [-5.38, 4.23, 41.09], [-5.37, 2.13, 39.19], [-5.38, 4.23, 37.29], [-7.15, 3.17, 36.83], [-5.38, 4.24, 35.09], [-7.15, 3.19, 34.6], [-5.38, 2.16, 32.73], [-7.12, 3.19, 30.13], [-5.25, 4.28, 30.21], [-0.05, 3.18, 54.53], [-8.92, 4.24, 53.98], [-8.92, 2.13, 52.1], [-8.93, 4.23, 50.2], [-0.05, 3.17, 49.76], [-8.92, 4.24, 48.01], [-0.05, 3.18, 47.56], [-8.92, 2.15, 45.65], [-0.05, 3.18, 43.75], [-8.92, 4.24, 43.3], [-0.05, 3.17, 41.55], [-8.92, 4.23, 41.09], [-8.92, 2.13, 39.19], [-8.92, 4.23, 37.29], [-0.05, 3.17, 36.83], [-8.92, 4.25, 35.08], [-0.04, 3.17, 34.64], [-8.93, 2.17, 32.73], [-0.06, 3.19, 30.88], [-8.99, 4.29, 30.21]], "largest_force_eV_per_A": 0.068}, "notes_on_the_results": {"warnings": ["The joined cell has rearranged, moving an atom of O in BaCO₃ by 1.2 Å, and another search could end elsewhere."]}, "run_times": ["structure search with the learned potential PET-MAD and D3 (220 atoms): 646 s on 16 vCPUs (AMD EPYC).", "r²SCAN+rVV10 potentials and edges of a bulk crystal in our DFT code, 2 runs (10 to 20 atoms): 6 to 8 s each on 16 vCPUs (AMD EPYC).", "HSE06 band edges of a bulk crystal in our DFT code, 2 runs (10 to 20 atoms): 8 to 9 s each on 16 vCPUs (AMD EPYC).", "r²SCAN+rVV10 relaxation of a slab in our DFT code, 3 runs (100 to 220 atoms): 81 to 556 s each on 16 vCPUs (AMD EPYC).", "r²SCAN+rVV10 single point of a slab in our DFT code, 3 runs (100 to 220 atoms): 58 to 302 s each on 16 vCPUs (AMD EPYC)."]}